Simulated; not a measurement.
{"title": "Ordered monolayers of R–NH₂ (R = dodecyl) on bare RuO₂(110)", "method": "Plane-wave PAW DFT in VASP 6.6.1, at 0 K with no vibrations. rev-vdW-DF2 relaxed the structures, and r²SCAN+rVV10, optB88-vdW and BEEF-vdW are single points on those. The three vdW-DFs use VASP's recommended PAW datasets at 500 eV, and r²SCAN+rVV10 harder ones at 600 eV. The single points have real-space projectors, a dipole correction and on a metal a finer mesh of k-points than the relaxations. Smearing is Gaussian, of 0.15 eV on a metal and otherwise 0.03, and energies are extrapolated to none. At each density, rigid molecules with extended chains were packed from random starts, the learned potential PET-MAD-S with D3 relaxed and varied the best of those, and DFT relaxed the lowest few. The free molecule is the lowest of up to four conformers, with its chain extended. A second search on the potential began from the lowest arrangements of the heads and their protons that it had found with ethyl tails.", "known_errors": "This kind of calculation missed our marks against measured monolayers, each of which was compared at its measured density, or else at the one with the lowest energy per molecule. For 33 layers the change of work function was off by 0.5 to 0.6 eV (69 to 87%, by the functional), mostly too negative, which is about as poor as guessing one value. Only 8 of those were measured from a clean face, and there rev-vdW-DF2 was off by 0.4 eV (56%). The tilts of 22 were off by 23° (109%), mostly too large. The thicknesses of 13 were off by 18%, and the densities of 18 by 19%, both mostly too small. The energies are unchecked. A second, harder search of 55 random layers found a packing over 0.1 eV lower for 3 of them, by up to 0.3 eV (16%). It moved their changes of work function, which depend strongly on the packing, by about 0.14 eV (12%) on average, and by up to 1.6 eV. Finer k-points moved 16 layers' energies by at most 0.02 eV (0.3% on average). The layer is a perfect crystal with at most three molecules in its cell, on a flat face. So small a cell can space the heads unevenly, which overstates a layer's crowding. A real layer has disordered chains, domains and pinholes, and may rebuild the face, as thiolates do on Cu, Ag and Au by binding adatoms. The search started from the stated form of the head, with acidic protons free to move, so another form may be lower. No barrier to forming the layer, or to its falling apart, was calculated. The energies leave out the entropy that a gas loses on binding, and any solvent, so they don't by themselves say which density forms. ", "face": {"name": "bare RuO₂(110)", "made": "The slab was cut from the bulk crystal, with 3 trilayers. The lowest is held at the bulk's places. It keeps the lattice constants of r²SCAN+rVV10, and was relaxed again in each layer's own cell.", "caveat": "This slab's lowest state is magnetic in r²SCAN+rVV10, and more weakly so in RPBE, which wasn't checked against a measurement. The values here are with no spin."}, "molecule": {"formula": "C₁₂H₂₇N", "smiles": "NCCCCCCCCCCCC", "R": "dodecyl"}, "equation": "R–NH₂ → RNH₂*", "notation": "* marks what is on the face, and a negative energy is downhill from the clean face and the gas. A tilt is from the face's normal, and the thickness runs from the clean face's highest atom to each molecule's highest, both other than H, and is averaged over the cell's molecules. The change of work function is that of the vacuum level over the face, against that under the slab.", "layers": [{"molecules_per_nm²": 5.1, "area_per_molecule_Å²": 19.6, "molecules_in_the_cell": 2, "k_points": "7×7", "energy_of_the_equation_per_molecule_eV": {"rev-vdW-DF2": -2.28, "r²SCAN+rVV10": -2.32, "optB88-vdW": -2.75, "BEEF-vdW": -1.83}, "energy_per_area_in_rev-vdW-DF2_eV_per_nm²": -11.6, "change_of_work_function_eV": {"rev-vdW-DF2": -1.49, "r²SCAN+rVV10": -1.42, "optB88-vdW": -1.47, "BEEF-vdW": -1.43}, "work_function_of_the_clean_slab_eV": {"rev-vdW-DF2": 5.69, "r²SCAN+rVV10": 5.6, "optB88-vdW": 5.75, "BEEF-vdW": 5.78}, "tilt_of_each_tail_degrees": [24, 25], "thickness_Å": 15.3, "gauche_bonds_within_the_cell's_tails": 0, "each_molecule's_bonds_to_the_face_Å": ["N–Ru 2.15", "none"], "packings_relaxed_with_the_potential": 239, "DFT's_other_packings_above_it_eV_per_molecule": [0.03, 0.05], "doubts": ["Some of these results are doubtful; see the notes after them."], "notes_on_the_results": {"doubts": ["Not every molecule has a bond to the face, going by distances.", "A run with spin in rev-vdW-DF2, on the relaxations' k-points, kept 1.2 μB a cell, which the values leave out."]}}, {"molecules_per_nm²": 3.4, "area_per_molecule_Å²": 29.4, "molecules_in_the_cell": 2, "k_points": "5×7", "energy_of_the_equation_per_molecule_eV": {"rev-vdW-DF2": -2.82, "r²SCAN+rVV10": -2.97, "optB88-vdW": -3.3, "BEEF-vdW": -2.11}, "energy_per_area_in_rev-vdW-DF2_eV_per_nm²": -9.6, "change_of_work_function_eV": {"rev-vdW-DF2": -1.91, "r²SCAN+rVV10": -1.85, "optB88-vdW": -1.9, "BEEF-vdW": -1.87}, "work_function_of_the_clean_slab_eV": {"rev-vdW-DF2": 5.68, "r²SCAN+rVV10": 5.61, "optB88-vdW": 5.76, "BEEF-vdW": 5.78}, "tilt_of_each_tail_degrees": [55, 55], "thickness_Å": 9.8, "gauche_bonds_within_the_cell's_tails": 0, "each_molecule's_bonds_to_the_face_Å": ["N–Ru 2.18", "N–Ru 2.18"], "packings_relaxed_with_the_potential": 240, "DFT's_other_packings_above_it_eV_per_molecule": [0.01, 0.02], "doubts": ["Some of these results are doubtful; see the notes after them."], "notes_on_the_results": {"doubts": ["A run with spin in rev-vdW-DF2, on the relaxations' k-points, kept 1.6 μB a cell, which the values leave out."]}}, {"molecules_per_nm²": 2.55, "area_per_molecule_Å²": 39.2, "molecules_in_the_cell": 1, "k_points": "7×7", "energy_of_the_equation_per_molecule_eV": {"rev-vdW-DF2": -3.04, "r²SCAN+rVV10": -3.16, "optB88-vdW": -3.49, "BEEF-vdW": -2.36}, "energy_per_area_in_rev-vdW-DF2_eV_per_nm²": -7.7, "change_of_work_function_eV": {"rev-vdW-DF2": -1.81, "r²SCAN+rVV10": -1.77, "optB88-vdW": -1.8, "BEEF-vdW": -1.76}, "work_function_of_the_clean_slab_eV": {"rev-vdW-DF2": 5.69, "r²SCAN+rVV10": 5.6, "optB88-vdW": 5.75, "BEEF-vdW": 5.78}, "tilt_of_each_tail_degrees": [63], "thickness_Å": 7.7, "gauche_bonds_within_the_cell's_tails": 0, "each_molecule's_bonds_to_the_face_Å": ["N–Ru 2.14"], "packings_relaxed_with_the_potential": 240, "DFT's_other_packings_above_it_eV_per_molecule": [0.02, 0.02], "doubts": ["Some of these results are doubtful; see the notes after them."], "notes_on_the_results": {"doubts": ["A run with spin in rev-vdW-DF2, on the relaxations' k-points, kept 1.3 μB a cell, which the values leave out."]}}], "between_the_densities": {"molecules_per_nm²_with_the_lowest_energy_per_molecule": {"rev-vdW-DF2": 2.55, "r²SCAN+rVV10": 2.55, "optB88-vdW": 2.55, "BEEF-vdW": 2.55}, "one_density_is_within_0.05_eV_of_the_lowest_in_every_method": true, "energy_of_each_added_molecule_eV": {"from 2.55 to 3.40 per nm²": {"rev-vdW-DF2": -2.2, "r²SCAN+rVV10": -2.4, "optB88-vdW": -2.7, "BEEF-vdW": -1.4}, "from 3.40 to 5.10 per nm²": {"rev-vdW-DF2": -1.2, "r²SCAN+rVV10": -1.0, "optB88-vdW": -1.6, "BEEF-vdW": -1.3}}, "note": "An added molecule's energy is a small difference between two layers, which magnifies their errors several times."}, "structure_of_one_layer": {"molecules_per_nm²": 3.4, "cell_Å": [[7.709, -5.227, 0.0], [3.544, 5.227, 0.0], [0.0, 0.0, 48.0]], "atoms_Å": ["O 2.57 -1.74 1.00 held", "Ru 4.34 0.87 2.23 held", "Ru 3.85 -2.61 2.23 held", "O 6.32 1.02 2.23 held", "O 4.94 -1.02 2.23 held", "O 2.57 -1.74 3.46 held", "O 4.34 0.85 4.13", "Ru 2.56 -1.76 5.40", "Ru 5.62 -0.01 5.36", "O 4.54 -1.62 5.41", "O 6.70 1.58 5.37", "O 4.35 0.86 6.59", "O 2.53 -1.81 7.33", "Ru 4.28 0.82 8.52", "Ru 3.75 -2.65 8.67", "O 6.25 0.93 8.70", "O 4.89 -1.07 8.57", "O 2.57 -1.73 9.97", "O 5.14 -3.48 1.00 held", "Ru 6.91 -0.87 2.23 held", "Ru 6.42 -4.36 2.23 held", "O 8.89 -0.73 2.23 held", "O 7.51 -2.76 2.23 held", "O 5.14 -3.48 3.46 held", "O 6.90 -0.89 4.13", "Ru 5.13 -3.50 5.43", "Ru 8.17 -1.75 5.35", "O 7.10 -3.36 5.43", "O 9.27 -0.15 5.38", "O 6.90 -0.86 6.61", "O 5.08 -3.56 7.37", "Ru 6.86 -0.95 8.55", "Ru 6.38 -4.43 8.63", "O 8.83 -0.83 8.64", "O 7.49 -2.82 8.50", "O 5.10 -3.51 9.75", "O 0.00 -0.00 1.00 held", "Ru 1.77 2.61 2.23 held", "Ru 1.28 -0.87 2.23 held", "O 3.75 2.76 2.23 held", "O 2.37 0.73 2.23 held", "O 0.00 -0.00 3.46 held", "O 9.47 -2.63 4.13", "Ru 7.70 -5.25 5.42", "Ru 3.06 1.72 5.34", "O 1.96 0.13 5.41", "O 4.13 3.33 5.37", "O 9.48 -2.62 6.55", "O 7.66 -5.31 7.37", "Ru 9.46 -2.69 8.42", "Ru 1.29 -0.96 8.66", "O 3.71 2.70 8.60", "O 2.32 0.67 8.51", "O 7.71 -5.26 9.77", "N 6.79 -1.43 10.68", "C 7.76 -0.84 11.63", "C 7.24 0.47 12.19", "C 8.27 1.18 13.06", "C 7.77 2.51 13.60", "C 8.78 3.20 14.52", "C 8.28 4.51 15.10", "C 9.31 5.20 15.99", "C 8.82 6.52 16.59", "C 9.85 7.18 17.50", "C 9.39 8.51 18.10", "C 10.45 9.19 18.96", "C 9.98 10.52 19.55", "H 5.83 -1.35 11.03", "H 6.93 -2.45 10.61", "H 7.95 -1.56 12.46", "H 8.71 -0.67 11.10", "H 6.96 1.13 11.35", "H 6.33 0.28 12.80", "H 8.57 0.52 13.90", "H 9.18 1.34 12.45", "H 7.50 3.18 12.76", "H 6.83 2.35 14.16", "H 9.72 3.38 13.96", "H 9.05 2.51 15.34", "H 7.35 4.33 15.68", "H 7.98 5.20 14.28", "H 9.60 4.52 16.81", "H 10.23 5.38 15.42", "H 7.88 6.34 17.16", "H 8.55 7.22 15.77", "H 10.11 6.48 18.32", "H 10.78 7.34 16.93", "H 8.47 8.34 18.71", "H 9.08 9.19 17.29", "H 10.76 8.50 19.78", "H 11.36 9.35 18.35", "H 9.12 10.37 20.22", "H 10.78 11.01 20.14", "H 9.67 11.21 18.76", "N 3.96 0.66 10.67", "C 3.20 1.71 11.41", "C 4.14 2.53 12.29", "C 3.56 3.83 12.84", "C 4.57 4.56 13.73", "C 4.09 5.92 14.25", "C 5.11 6.62 15.15", "C 4.63 7.95 15.72", "C 5.66 8.65 16.61", "C 5.17 9.98 17.18", "C 6.18 10.67 18.09", "C 5.69 12.00 18.65", "C 6.70 12.70 19.55", "H 3.46 -0.25 10.69", "H 4.88 0.55 11.12", "H 2.72 2.40 10.68", "H 2.39 1.24 11.99", "H 4.48 1.89 13.14", "H 5.04 2.78 11.69", "H 3.29 4.48 11.98", "H 2.63 3.64 13.41", "H 4.83 3.92 14.60", "H 5.51 4.69 13.16", "H 3.14 5.80 14.80", "H 3.85 6.58 13.38", "H 6.05 6.77 14.59", "H 5.37 5.94 15.99", "H 4.36 8.63 14.88", "H 3.69 7.79 16.29", "H 6.59 8.81 16.04", "H 5.93 7.97 17.45", "H 4.91 10.66 16.35", "H 4.23 9.81 17.74", "H 7.13 10.83 17.54", "H 6.44 9.99 18.93", "H 5.42 12.67 17.80", "H 4.75 11.83 19.20", "H 7.64 12.90 19.02", "H 6.31 13.67 19.92", "H 6.94 12.08 20.43"]}, "run_times": ["rev-vdW-DF2 relaxation of a molecule in VASP, with the learned potential PET-MAD-S choosing the steps, 2 runs (40 atoms): 335 to 375 s each on 32 vCPUs (AMD EPYC).", "single points of a molecule in VASP, in rev-vdW-DF2, optB88-vdW, BEEF-vdW (40 atoms): 439 s on 32 vCPUs (AMD EPYC).", "single points of a molecule in VASP, in r²SCAN+rVV10 (40 atoms): 391 s on 32 vCPUs (AMD EPYC).", "search over packings with the learned potential PET-MAD-S and D3, 12 runs (56 to 134 atoms): 271 to 811 s each on 32 vCPUs (AMD EPYC, Intel Xeon).", "rev-vdW-DF2 relaxation in VASP, with the learned potential PET-MAD-S choosing the steps, 13 runs (54 to 134 atoms): 2,564 to 21,707 s each on 32 vCPUs (AMD EPYC, Intel Xeon).", "rev-vdW-DF2 relaxation in VASP, with the learned potential PET-MAD-S choosing the steps, 4 runs (36 atoms): 2,078 to 4,376 s each on 16 vCPUs (AMD EPYC, Intel Xeon).", "single points in VASP, in rev-vdW-DF2, optB88-vdW, BEEF-vdW, 7 runs (54 to 134 atoms): 3,468 to 8,308 s each on 32 vCPUs (AMD EPYC).", "single points in VASP, in r²SCAN+rVV10, 5 runs (36 to 134 atoms): 5,114 to 11,151 s each on 32 vCPUs (AMD EPYC, Intel Xeon).", "single points in VASP, in rev-vdW-DF2, with spin, 3 runs (76 to 134 atoms): 1,062 to 3,456 s each on 32 vCPUs (AMD EPYC, Intel Xeon).", "single points in VASP, in rev-vdW-DF2, optB88-vdW, BEEF-vdW, 2 runs (36 atoms): 5,137 to 5,262 s each on 16 vCPUs (AMD EPYC, Intel Xeon).", "search over packings with the learned potential PET-MAD-S and D3, 6 runs (46 to 76 atoms): 242 to 576 s each on 16 vCPUs (AMD EPYC)."]}